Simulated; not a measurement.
{"film": "amorphous Sn–Zn oxide (Sn:Zn = 2:1)", "defect": "an oxygen vacancy", "series": "Oxygen vacancies in amorphous Sn–Zn oxide (Sn:Zn = 2:1), from site to site", "method": "Plane-wave PAW DFT in our DFT code, at the one k-point (¼, ¼, ¼) and at the film's own fixed lattice. r²SCAN found the structures, with the middle of a smooth cutoff at 330 eV in the searches and then at 540 eV. HSE06, DD-PBE0 and HISS are single points at those structures, at 510 eV. DD-PBE0 has 1/ε∞ = 0.261 of exact exchange, by the film's calculated ε∞, and HISS is a double range-separated hybrid. An even number of electrons was relaxed without spin, and then tested for a lower magnetic state in r²SCAN, but in the hybrids only at saddles with a narrow gap. \"HSE06, relaxed\" is no single point, but has each structure converged again in HSE06. At each charge DFT relaxed starting structures about the site, and for a full shell that stayed there a learned potential proposed more. The lowest form at the site was taken, which needn't be the lowest in the cell. Where hops were searched, it then settled, step by step, into any lower minimum that it reaches with its electrons kept, either over less than 0.2 eV or, if that minimum is no hop away, by a way no higher than its lowest hop. Values are for the settled form unless they say otherwise. A vacancy lies at that O site of the perfect film which is left over when all O are matched to those by the least movement, so it can move while trapped electrons stay on some of the same metals. An ionised one often settles at another site, and its main level then includes that move. Annealing, which wasn't done, would let an ionised one find lower sites and the glass close up further about it, and so raise its levels. Where no other start held two electrons, some moved metals or an O by 1 to 3 Å to make room for them, and how fast such a form arises is unknown. A hop moves an O or H by over 1.5 Å to another site, or changes what an H is bonded to. It keeps any trapped electrons at every minimum and saddle on its way, and in r²SCAN has a barrier back of at least 0.15 eV. Its barrier is r²SCAN's highest saddle over the start, with no zero-point energy or correction for images. Where it has several, those within 0.1 eV of that one were tested too, and some lower ones, as where its prefactor is large. Its rate adds the waiting time over any of them that lengthens the wait by a quarter or more in some method. An untested one may still be the slowest. A rate is along that one way, and counts no time in any minimum but the start. A hop's end may fall further. A single hop may be undone, so these aren't the activation energies of diffusion. Climbing-image nudged elastic bands (NEBs) ran towards the likeliest neighbouring minima. A saddle was sought at each hump, and any that converged was relaxed down both sides, until saddles, or NEBs with no hump, joined the two ends, or a few rounds had run. The lowest hops found are given, with each sort of end in turn. Rates are from harmonic transition-state theory with quantum modes and no thermal expansion, times Skodje and Truhlar's tunnelling factor for a parabolic barrier. A prefactor is one saddle's rate divided by exp(−barrier/kT), so it includes the zero-point energy, which the barrier leaves out. Every method's rate has r²SCAN's prefactor, in which any other mode within 15 cm⁻¹ of zero counts as 15. The modes are the whole cell's, at the lower cutoff. Structures and charges are r²SCAN's. A metal counts as bonded to O and to H within 2.6 and 2.35 Å for Sn and 2.5 and 2.25 Å for Zn. A bond to O is broken or made if it passes that by 0.15 Å on both sides. Coordinates are in Å from the O, the vacant site, the H or the middle of two H.", "film's_making": "The film is modelled by 6 cubic and periodic cells of 152 atoms, with no surface and no hydrogen of their own. They're fully oxidised (Sn at +4, Zn at +2), so no cation dopes them, and they have no carriers. A learned potential cooled each from a melt, at 30 K/ps from 1,900 to 700 K, at no pressure. Its cations began mixed at random, and cells so small can't show whether they would separate. r²SCAN relaxed the cells to zero pressure, though a cube keeps a shear stress, mostly of 1 to 2 GPa, and aged them: it put a vacancy (neutral, and +2) or a proton at each O, or a hydride beside each metal atom, relaxed, undid that and relaxed again, and kept forms that were over 0.04 eV lower with no O–O or metal–metal bond. A wider search can still find lower ones. A sputtered or ALD film isn't made so, and its structure may differ.", "known_errors": "A random sample of defects was repeated, across some tens of amorphous oxides of In or Sn with various other cations. At the same structures, 55 r²SCAN barriers differed in VASP by 0.04 eV (root mean square; 5% of their mean). Against the RPA at the same structures, 227 barriers differed by 14% of their mean in r²SCAN, 8% in HSE06, 7% in DD-PBE0 and 18% in HISS (root mean squares). On average r²SCAN's were 7% lower, and HISS's 7% higher. The following tests are of the same methods in amorphous In–Ga–Zn oxides, and not in this film. At 34 sites r²SCAN's search was repeated with twice the effort and another seed. Of their 50 lowest barriers, 37 stayed within 0.05 eV. The rest moved by a median of 24%, and three several-fold, mostly as the defect began in another form. At the full cutoff and with opposite finite differences, 12 hops' r²SCAN prefactors moved by 0.08 of a decade (root mean square; 20%), but the harmonic approximation itself wasn't tested. Converged again in cells eight times as large, in r²SCAN at the lower cutoff, 61 barriers moved by 0.10 eV (root mean square; 12% of their mean), and most where the defect rearranges the film widely. Nine more had saddles whose filled level lay over r²SCAN's conduction edge or within 0.3 eV of it, and at least four of those ionised. Even with their electrons kept at the defect, the nine fell by 25% on average (17% in HSE06 at those structures), and two by over 75%. ", "lab_check": "Nothing that this method gives for defects in this film has been checked against measurements. Against six measured amorphous oxides with Sn or Mg, HSE06's gaps were on average 31% too narrow, and HISS's and DD-PBE0's 12 and 15% off (root mean squares). What follows is of the same method in oxides of In, Ga and Zn alone. We found no measured barrier or rate that is known to be this defect's, so these values are unchecked. Models of films' anneals and transistors' drift that were built on like calculations have missed their tests against measurements.", "cell": {"atoms": "Sn38 Zn19 O95", "side_Å": 12.52, "film's_density_g/cm³": 6.33}, "site": "cell 2, site 127 (Sn2Zn), an O that was chosen at random, apart from its cell's others", "charges": [{"charge": "+2", "start": {"vacant_O_site_in_the_perfect_film": {"its_metals_(and_how_many_O_each_has)": "Zn at 1.96 Å (4 O), Sn at 1.97 Å (6 O), Sn at 2.06 Å (6 O)", "Bader_charge_e": -1.3, "electron's_potential_energy_over_the_mean_at_O_eV": 0.26}}, "search": "14 relaxations at neighbouring places, 19 NEBs and 17 saddles", "hops": [{"hop": "the vacancy moves", "saddles_on_the_way": 1, "film's_change": {"furthest_move": "O by 1.57 Å", "move_over_0.5_Å": "3 O", "bonds_broken": "1 Sn–O and 2 Zn–O", "bonds_made": "2 Sn–O and 2 Zn–O"}, "saddle": {"its_unstable_mode_moves_most": "O", "moving_O's_metals": "Sn at 1.97 Å (6 O), Zn at 2.16 Å (4 O)", "atoms_within_3.5_Å_of_the_moving_O_xyz": "O 0.00 0.00 0.00; Sn 0.15 -1.96 -0.03; Zn -0.40 0.87 -1.94; O 0.10 2.54 -0.82; Sn 1.51 0.84 2.06; O -0.27 1.86 1.95; O 0.67 -1.62 -2.13; Sn -1.50 2.47 0.35; O -1.78 -2.25 -0.67; Zn 2.15 1.81 -1.03; O -2.78 1.13 -0.72; O 2.89 -0.07 -1.18; O 1.74 -1.12 2.54; O -0.82 -2.66 1.73; Sn -3.15 -0.87 -0.81; O 2.94 1.48 0.80; O 1.27 1.10 -3.00; O 1.82 -2.96 0.35", "imaginary_wavenumber_cm⁻¹": 106}, "end": {"metals_about_the_emptied_site": "Sn2Zn"}, "end_over_the_start_eV": {"r²SCAN": 0.04, "HSE06": 0.03, "DD-PBE0": 0.04, "HISS": 0.07, "HSE06, relaxed": 0.01}, "barrier_eV": {"r²SCAN": 0.57, "HSE06": 0.69, "DD-PBE0": 0.7, "HISS": 0.84, "HSE06, relaxed": 0.65}, "barrier's_range_across_methods": {"eV": 0.28, "percent_of_their_mean": 40}, "zero-point_change_eV": -0.06, "rates": {"100 °C": {"prefactor_THz": 140.0, "log10_of_the_rate_per_second": {"r²SCAN": 6.5, "HSE06": 4.9, "DD-PBE0": 4.7, "HISS": 2.8, "HSE06, relaxed": 5.3}, "range_in_decades": 3.7}, "250 °C": {"prefactor_THz": 110.0, "log10_of_the_rate_per_second": {"r²SCAN": 8.6, "HSE06": 7.4, "DD-PBE0": 7.3, "HISS": 5.9, "HSE06, relaxed": 7.8}, "range_in_decades": 2.7}, "400 °C": {"prefactor_THz": 100.0, "log10_of_the_rate_per_second": {"r²SCAN": 9.8, "HSE06": 8.9, "DD-PBE0": 8.8, "HISS": 7.7, "HSE06, relaxed": 9.1}, "range_in_decades": 2.1}}}, {"hop": "the vacancy moves", "saddles_on_the_way": 1, "film's_change": {"furthest_move": "O by 1.63 Å", "move_over_0.5_Å": "8 O, 4 Zn and 1 Sn", "bonds_broken": "2 Sn–O and 5 Zn–O", "bonds_made": "3 Sn–O and 5 Zn–O"}, "saddle": {"its_unstable_mode_moves_most": "O", "moving_O's_metals": "Sn at 1.97 Å (5 O), Sn at 2.32 Å (6 O), Sn at 2.52 Å (6 O)", "atoms_within_3.5_Å_of_the_moving_O_xyz": "O 0.00 0.00 0.00; Sn 1.20 -0.07 -1.56; Sn -2.01 -0.56 -0.99; Sn 1.42 -1.80 1.05; O -0.39 -1.53 -2.11; O -2.61 0.84 0.42; O 2.10 -1.81 -1.06; Zn 0.09 0.67 2.91; O -2.41 -1.81 0.49; O 2.81 -0.36 1.19; O -0.22 2.36 1.97; Sn -1.63 2.59 0.49; O -1.44 -0.40 2.73; O 0.22 -3.15 0.24; O 2.90 0.87 -1.48; O -1.91 0.49 -2.74", "imaginary_wavenumber_cm⁻¹": 114}, "end": {"metals_about_the_emptied_site": "Sn3"}, "end_over_the_start_eV": {"r²SCAN": 0.39, "HSE06": 0.36, "DD-PBE0": 0.36, "HISS": 0.36}, "barrier_eV": {"r²SCAN": 0.88, "HSE06": 0.9, "DD-PBE0": 0.9, "HISS": 0.97, "HSE06, relaxed": 0.9}, "barrier's_range_across_methods": {"eV": 0.09, "percent_of_their_mean": 10}, "zero-point_change_eV": -0.01, "rates": {"100 °C": {"prefactor_THz": 8.7, "log10_of_the_rate_per_second": {"r²SCAN": 1.1, "HSE06": 0.8, "DD-PBE0": 0.7, "HISS": -0.2, "HSE06, relaxed": 0.8}, "range_in_decades": 1.3}, "250 °C": {"prefactor_THz": 9.0, "log10_of_the_rate_per_second": {"r²SCAN": 4.5, "HSE06": 4.3, "DD-PBE0": 4.2, "HISS": 3.6, "HSE06, relaxed": 4.3}, "range_in_decades": 0.9}, "400 °C": {"prefactor_THz": 9.1, "log10_of_the_rate_per_second": {"r²SCAN": 6.4, "HSE06": 6.2, "DD-PBE0": 6.2, "HISS": 5.7, "HSE06, relaxed": 6.2}, "range_in_decades": 0.7}}, "notes": ["At the end, relaxing in HSE06 led to another structure, with a move of 0.7 Å, so that has no value."]}, {"hop": "the vacancy moves", "saddles_on_the_way": 1, "film's_change": {"furthest_move": "O by 1.62 Å", "move_over_0.5_Å": "5 O and 2 Zn", "bonds_broken": "2 Sn–O and 4 Zn–O", "bonds_made": "6 Zn–O"}, "saddle": {"its_unstable_mode_moves_most": "O", "moving_O's_metals": "Sn at 1.92 Å (5 O), Sn at 1.99 Å (6 O)", "atoms_within_3.5_Å_of_the_moving_O_xyz": "O 0.00 0.00 0.00; Sn -1.81 0.61 0.15; Sn 1.61 -0.63 0.98; O -1.26 0.94 -2.02; Zn 0.63 2.08 -1.40; O 2.33 -0.39 -1.09; O 1.11 -2.56 -0.17; O 2.13 1.24 1.41; O 0.49 -1.12 2.61; O -1.58 2.60 0.24; Sn -0.89 -2.93 -0.01; O -2.98 -0.67 -0.79; O -2.39 0.42 2.06; O -1.10 -2.28 -1.95", "imaginary_wavenumber_cm⁻¹": 166}, "end": {"metals_about_the_emptied_site": "Sn3"}, "end_over_the_start_eV": {"r²SCAN": 1.07, "HSE06": 0.98, "DD-PBE0": 0.97, "HISS": 0.93, "HSE06, relaxed": 0.97}, "barrier_eV": {"r²SCAN": 1.27, "HSE06": 1.2, "DD-PBE0": 1.2, "HISS": 1.23, "HSE06, relaxed": 1.2}, "barrier's_range_across_methods": {"eV": 0.07, "percent_of_their_mean": 6}, "zero-point_change_eV": -0.06, "rates": {"100 °C": {"prefactor_THz": 3200.0, "log10_of_the_rate_per_second": {"r²SCAN": -1.6, "HSE06": -0.7, "DD-PBE0": -0.8, "HISS": -1.1, "HSE06, relaxed": -0.7}, "range_in_decades": 1.0}, "250 °C": {"prefactor_THz": 3100.0, "log10_of_the_rate_per_second": {"r²SCAN": 3.2, "HSE06": 3.9, "DD-PBE0": 3.9, "HISS": 3.6, "HSE06, relaxed": 4.0}, "range_in_decades": 0.7}, "400 °C": {"prefactor_THz": 3000.0, "log10_of_the_rate_per_second": {"r²SCAN": 6.0, "HSE06": 6.5, "DD-PBE0": 6.5, "HISS": 6.3, "HSE06, relaxed": 6.5}, "range_in_decades": 0.5}}, "notes": ["Its prefactor is unusually large, as the modes are much softer at the saddle. The harmonic rate may be too high."]}]}, {"charge": "0", "start": {"vacant_O_site_in_the_perfect_film": {"its_metals_(and_how_many_O_each_has)": "Zn at 1.96 Å (4 O), Sn at 1.97 Å (6 O), Sn at 2.06 Å (6 O)", "Bader_charge_e": -1.3, "electron's_potential_energy_over_the_mean_at_O_eV": 0.26}, "trapped_electrons": {"of_the_highest_filled_level": "Sn with 4 O has 21% (and gains 0.83 e), Sn with 5 O has 7% (and gains 0.30 e)", "closest_of_those_metals": "Sn–Sn at 2.89 Å, against 3.18 in the perfect film"}}, "search": "15 relaxations at neighbouring places, 15 NEBs and 16 saddles", "ionising": "It can give electrons to the conduction band. In r²SCAN the lowest such way found has its top 0.07 eV over the start. That is only an upper bound, and has no rate, since the band lies well over its true edge at this k-point.", "hops": "None with a converged saddle and its electrons trapped all the way was found within about 3.5 eV, which doesn't show that there is none.", "notes": ["The search went on past any minimum in which its electrons stayed on the same two metals, or in the same lone pair of a Sn, Sb or Ge, and counted that as its own site."]}], "note_on_the_runs": "A run of rough relaxations has up to four, with the time of all and the steps of the longest.", "run_times": ["rough r²SCAN relaxations of a search, in our DFT code, 8 runs (151 atoms): 248 to 1,847 s each on 4 vCPUs (AMD EPYC, Intel Xeon).", "rough r²SCAN bands, with their saddles and descents, in our DFT code, 34 runs (151 atoms): 208 to 4,400 s each on 4 vCPUs (AMD EPYC, Intel Xeon).", "r²SCAN saddle search and single point, in our DFT code, 4 runs (151 atoms): 272 to 824 s each on 8 vCPUs (Intel Xeon).", "single points in HSE06, DD-PBE0, HISS, with the search for lower states, in our DFT code, 6 runs (151 atoms): 586 to 934 s each on 16 vCPUs (AMD EPYC, Intel Xeon).", "HSE06 saddle search and single point, in our DFT code, 3 runs (151 atoms): 681 to 1,721 s each on 16 vCPUs (AMD EPYC, Intel Xeon).", "r²SCAN relaxation and single point, in our DFT code, 3 runs (151 atoms): 419 to 526 s each on 8 vCPUs (Intel Xeon).", "HSE06 relaxation and single point, in our DFT code, 3 runs (151 atoms): 357 to 1,301 s each on 16 vCPUs (AMD EPYC, Intel Xeon).", "the whole cell's rough r²SCAN force constants, by finite differences, in our DFT code, 4 runs (151 atoms): 137 to 160 s each on one H100."]}